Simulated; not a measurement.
{"formula": "Y2IrSi3", "space_group": "P6_3/mmc", "property": "plasma frequency and Fermi velocity", "method": {"name": "r²SCAN", "program": "The DFT code and BoltzTraP2 26.3.1", "known_error": "In our tests on 28 metals, its plasma frequencies missed the measured ones by 13% in the median and were mostly too high, most of all in the magnets Fe and FeSn, at 1.7 and 2.6 times the measured."}, "notes": ["BoltzTraP2 interpolated the bands from 270 irreducible k-points. The sums over the Fermi surface are at 300 K, without spin–orbit coupling. The plasma frequency is Drude's, unscreened. All electrons are taken to have one mean free path λ, which isn't calculated. Correlations that make electrons heavier are left out."], "structure": {"cell": {"a": 8.138, "c": 7.995}, "sites": [["Y", "2b", 0, 0, 0.25], ["Y", "6h", 0.4917, 0.9834, 0.25], ["Ir", "4f", "1/3", "2/3", 0.5273], ["Si", "12k", 0.167, 0.334, 0.5013]], "relaxed_in": "r²SCAN", "starting_structure": "a guess, made by putting other elements into another crystal's structure, and relaxing or resizing it with learned potentials"}, "values": {"plasma_frequency_eV": 2.67, "rms_fermi_velocity_1e5_m_per_s": 4.7, "resistivity_times_mean_free_path_1e-16_ohm_m2": 35.3, "lowest_plasma_frequency_eV": 2.57, "highest_plasma_frequency_eV": 2.71, "resistivity_times_mean_free_path_along_best_axis_1e-16_ohm_m2": 33.7, "resistivity_times_mean_free_path_along_worst_axis_1e-16_ohm_m2": 36.2}, "ground_state": {"method": "r²SCAN", "program": "dft", "energy_above_hull_meV_per_atom": 0, "magnetic_order": "none"}, "notes_on_the_results": {"notes": ["The plasma frequency is 2.71 eV in the ab plane and 2.57 along c, with a root mean square of 2.67. On their own k-mesh, these sums have 0.24 states per eV and atom at the Fermi level.", "The resistivity times λ is 36.2 × 10⁻¹⁶ Ω m² in the ab plane and 33.7 along c, with a harmonic mean of 35.3."]}, "run_times": {"this_property": ["r²SCAN single point with band energies, 7 runs (24 atoms, 5×5×5 k-mesh): from 10 s (bands at 28 k-points) to 39 s (bands at 320 k-points) on 16 vCPUs (AMD EPYC), summing to 3.2 min.", "BoltzTraP2, band interpolation and Boltzmann transport, 4 runs (24 atoms, 5 bands): from 3 s (28 irreducible k-points) to 4 s (133 irreducible k-points) on 4 vCPUs (AMD EPYC), summing to 14 s.", "Together these used 53 vCPU-minutes."]}}